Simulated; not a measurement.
{"formula": "BaSc2Ni9", "space_group": "R-3m", "property": "Bader charges", "method": {"name": "r²SCAN, with Bader's analysis of the density", "program": "our DFT code", "known_error": "In our tests on over 100 crystals, our DFT code's and VASP's mean charges of an element differed by 0.01 e in the median, and by about 0.3 e at most, in perchlorates, where our DFT code's match a calculation with all the electrons."}, "notes": ["Sites are numbered by element in the order of the structure's list, and are given only where an element's atoms differ by 0.05 e or more.", "A Bader charge is not an oxidation state: in a salt it's usually smaller, and in an alloy it also counts how the atoms share the space.", "Our own script averages the atoms' charges, and gives any maximum of the density on a bond between two like atoms of a non-metal or metalloid to those atoms.", "Electrons between the atoms, as in an electride, count as an atom's unless the density has a maximum there."], "caution": "The crystal's structure or ground state is in some doubt; see the notes after the results.", "structure": {"cell": {"a": 4.944, "c": 23.674}, "sites": [["Ba", "3a", 0, 0, 0], ["Sc", "6c", 0, 0, 0.1427], ["Ni", "3b", 0, 0, 0.5], ["Ni", "6c", 0, 0, 0.3329], ["Ni", "18h", 0.1645, 0.8355, 0.2464]], "relaxed_in": "r²SCAN", "starting_structure": "a guess, made by putting other elements into a known structure and scaling its cell"}, "values": {"mean_charges_e": {"Ba": 1.0, "Sc": 1.55, "Ni": -0.46}, "charges_of_unlike_sites_e": {"Ni1": -0.59, "Ni2": -0.19, "Ni3": -0.52}, "mean_basin_volumes_Å3": {"Ba": 20.2, "Sc": 10.8, "Ni": 13.9}}, "ground_state": {"method": "r²SCAN", "program": "our DFT code", "energy_above_hull_meV_per_atom": 101, "magnetic_order": "ferromagnetic"}, "notes_on_the_results": {"notes": ["The remaining notes are on the crystal's structure and ground state.", "DFT often gives a metal weak moments that the real one lacks, so this one's may not be real."]}, "run_times": {"this_property": ["Our DFT code, r²SCAN single point with Bader charges (12 atoms, 500 k-points, spin-polarised): 20 s on 16 vCPUs (AMD EPYC)."]}}